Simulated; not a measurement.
{"subject": "Segregation of N in place of O, at charge -1, to the (101) twin boundary of HfO2 (monoclinic)", "series": ["Guests in place of O at the (101) twin boundary of HfO2 (monoclinic), in which the guest or its charge changes", "N in place of O, at charge -1, at the grain boundaries of HfO2 (monoclinic), in which the boundary changes"], "method": "Plane-wave PAW r²SCAN, at a cutoff of 540 eV, with no spin–orbit coupling, zero-point energy or entropy. The periodic cell has 240 sites and one guest for every 0.82 nm² of the boundary, 9.5 Å from its images. Its size is fixed, and its second boundary is 16.9 Å away. The learned potential PET-MAD proposed forms at the boundary from 74 starts, and another from 100 more. r²SCAN relaxed 11 of those forms, mostly the likeliest to be lowest, and then 3 distortions of its lowest. The perfect crystal, in a cell of 240 sites, was searched likewise. Throughout, the perfect crystal included, the guest replaces one O atom. It may prefer another sort of site, which isn't compared here. A guest beside a vacancy wasn't tried, and a large one may lie lower there. Relaxations ran to 0.015 eV/Å, looser than the program's default, on 2 k-points with a Gaussian smearing of 0.01 eV. Each energy is a single point, with a search for lower electronic states, extrapolated to no smearing. The other cells' meshes are about as dense. The other methods are such single points on r²SCAN's lowest structures, scaled to their own volume of HfO2: HSE06 (510 eV, lengths × 1), DD-PBE0 (510 eV, lengths × 1.001) and PBEsol (510 eV, lengths × 0.9974). DD-PBE0 is the dielectric-dependent hybrid, with 22.0% of exact exchange, from r²SCAN's ε∞ of the crystal. The hybrids' search is the program's lighter one, without its test of stability. The cell's charge is fixed, on a uniform background. No energy or level is corrected for its images, whose effect only partly cancels between sites, and the boundary has no space charge of its own. Levels are one-electron energies, averaged over the k-points and counted from the perfect crystal's valence edge in the same method. Up to four near the gap are listed, if they lie in it or have a fifth of their weight near the guest. Neighbours are an element's atoms up to 1.25 times as far as its nearest. A segregation energy is a form's energy less that of the guest's lowest form in the perfect crystal, so a negative one means that the boundary binds it. For that, the perfect crystal's form was copied to places in the middle of a grain of the same cell and relaxed there, and their mean is the zero. The other methods take one copy, and are corrected by how far that lies from the mean in r²SCAN. Whether the guest would dissolve or precipitate isn't tested.", "known_errors": "In our tests on 5 cases in oxides, twice the area moved the lowest segregation energy by 0.07 eV on average (12% of the mean size, and at most 0.29 eV). Harder searches on other potentials found a form over 0.05 eV lower, in the bulk or at the boundary, in none of 12 random cases.", "lab_check": "Our segregation energies in oxides have no lab check, as we found no usable measurement.", "clean_boundary": {"method": "r²SCAN", "crystal": "monoclinic", "disorientation_deg": 180.0, "energy_J_m2": 0.624, "excess_volume_A": 0.1, "roomiest_hole_radius_A": 2.08, "roomiest_hole_radius_in_the_bulk_A": 2.03, "repeat_in_coincidence_cells": 1, "found_by": "A search of 1,187 trials on interatomic potentials, ranked by the learned PET-MAD, varied the grains' slide, the boundary's number of atoms and its repeat, at the crystal's composition. r²SCAN relaxed the lowest candidates, and this is the lowest of those that ended soundly, or the simplest that ties with it."}, "gap_of_the_perfect_crystal_eV": {"r²SCAN": 4.59, "HSE06": 5.68, "DD-PBE0": 6.15, "PBEsol": 4.0}, "in_the_perfect_crystal": [{"form": "in place of O", "r²SCAN": {"site_without_the_guest": {"neighbours": "4 Hf at a mean 2.20 Å and 8 O at a mean 2.75 Å", "Voronoi_volume_A3": 12.2}, "guest_to_neighbours_A": {"Hf": [2.1, 2.12, 2.15, 2.17], "O": [2.57, 2.63, 2.68, 2.71, 2.77, 2.96, 2.98, 3.02]}, "guest_Voronoi_volume_A3": 12.0, "largest_move_of_the_host_A": 0.08, "guest_Bader_charge_e": -1.76, "levels": [{"eV": 0.08, "filling": 1.0, "share_on_the_guest": 0.38, "share_within_3.2_A": 0.63}, {"eV": 0.22, "filling": 1.0, "share_on_the_guest": 0.46, "share_within_3.2_A": 0.76}, {"eV": 0.36, "filling": 1.0, "share_on_the_guest": 0.47, "share_within_3.2_A": 0.82}]}}, {"form": "in place of O", "r²SCAN": {"site_without_the_guest": {"neighbours": "3 Hf at a mean 2.08 Å and 9 O at a mean 2.80 Å", "Voronoi_volume_A3": 13.2}, "guest_to_neighbours_A": {"Hf": [1.99, 2.0, 2.07], "O": [2.6, 2.62, 2.85, 2.85, 2.87, 2.88, 2.95, 2.96, 3.04, 3.23]}, "guest_Voronoi_volume_A3": 13.3, "largest_move_of_the_host_A": 0.09, "guest_Bader_charge_e": -1.67, "levels": [{"eV": 0.14, "filling": 1.0, "share_on_the_guest": 0.45, "share_within_3.2_A": 0.75}, {"eV": 0.53, "filling": 1.0, "share_on_the_guest": 0.51, "share_within_3.2_A": 0.82}, {"eV": 0.89, "filling": 1.0, "share_on_the_guest": 0.58, "share_within_3.2_A": 0.9}], "above_the_lowest_eV": 0.52}}], "in_a_grains_middle": [{"form": "in place of O", "r²SCAN": {"site_without_the_guest": {"neighbours": "4 Hf at a mean 2.20 Å and 8 O at a mean 2.75 Å", "Voronoi_volume_A3": 12.3}, "guest_to_neighbours_A": {"Hf": [2.1, 2.11, 2.16, 2.17], "O": [2.59, 2.63, 2.69, 2.72, 2.75, 2.97, 2.99, 3.01]}, "guest_Voronoi_volume_A3": 12.1, "largest_move_of_the_host_A": 0.08, "guest_Bader_charge_e": -1.76, "levels": [{"eV": 0.09, "filling": 1.0, "share_on_the_guest": 0.04, "share_within_3.2_A": 0.21}, {"eV": 0.28, "filling": 1.0, "share_on_the_guest": 0.38, "share_within_3.2_A": 0.66}, {"eV": 0.39, "filling": 1.0, "share_on_the_guest": 0.45, "share_within_3.2_A": 0.76}, {"eV": 0.52, "filling": 1.0, "share_on_the_guest": 0.48, "share_within_3.2_A": 0.82}], "copies_from_their_mean_eV": [-0.01, -0.01, 0.01, 0.01]}, "HSE06": {"levels": [{"eV": 0.12, "filling": 1.0, "share_on_the_guest": 0.03, "share_within_3.2_A": 0.21}, {"eV": 0.39, "filling": 1.0, "share_on_the_guest": 0.42, "share_within_3.2_A": 0.71}, {"eV": 0.52, "filling": 1.0, "share_on_the_guest": 0.48, "share_within_3.2_A": 0.8}, {"eV": 0.66, "filling": 1.0, "share_on_the_guest": 0.5, "share_within_3.2_A": 0.84}]}}], "at_the_boundary": [{"form": "in place of O, 1.8 Å from the plane", "such_places_per_nm2": 4.86, "r²SCAN": {"site_without_the_guest": {"neighbours": "4 Hf at a mean 2.26 Å and 9 O at a mean 2.88 Å", "Voronoi_volume_A3": 13.4}, "guest_to_neighbours_A": {"Hf": [2.09, 2.16, 2.21, 2.23], "O": [2.62, 2.66, 2.69, 2.76, 3.0, 3.06, 3.13, 3.23, 3.24]}, "guest_Voronoi_volume_A3": 13.2, "largest_move_of_the_host_A": 0.11, "guest_Bader_charge_e": -1.79, "levels": [{"eV": 0.2, "filling": 1.0, "share_on_the_guest": 0.23, "share_within_3.2_A": 0.52}, {"eV": 0.35, "filling": 1.0, "share_on_the_guest": 0.43, "share_within_3.2_A": 0.73}, {"eV": 0.42, "filling": 1.0, "share_on_the_guest": 0.45, "share_within_3.2_A": 0.73}], "segregation_energy_eV": -0.2}, "HSE06": {"levels": [{"eV": 0.06, "filling": 1.0, "share_on_the_guest": 0.05, "share_within_3.2_A": 0.2}, {"eV": 0.28, "filling": 1.0, "share_on_the_guest": 0.32, "share_within_3.2_A": 0.61}, {"eV": 0.47, "filling": 1.0, "share_on_the_guest": 0.46, "share_within_3.2_A": 0.77}, {"eV": 0.55, "filling": 1.0, "share_on_the_guest": 0.49, "share_within_3.2_A": 0.77}]}}, {"form": "in place of O, 3.7 Å from the plane", "such_places_per_nm2": 4.86, "r²SCAN": {"site_without_the_guest": {"neighbours": "4 Hf at a mean 2.21 Å and 8 O at a mean 2.74 Å", "Voronoi_volume_A3": 12.3}, "guest_to_neighbours_A": {"Hf": [2.1, 2.12, 2.17, 2.17], "O": [2.56, 2.63, 2.71, 2.72, 2.75, 2.94, 2.98, 3.02]}, "guest_Voronoi_volume_A3": 12.2, "largest_move_of_the_host_A": 0.09, "guest_Bader_charge_e": -1.76, "levels": [{"eV": 0.11, "filling": 1.0, "share_on_the_guest": 0.05, "share_within_3.2_A": 0.26}, {"eV": 0.26, "filling": 1.0, "share_on_the_guest": 0.34, "share_within_3.2_A": 0.65}, {"eV": 0.37, "filling": 1.0, "share_on_the_guest": 0.4, "share_within_3.2_A": 0.73}, {"eV": 0.52, "filling": 1.0, "share_on_the_guest": 0.45, "share_within_3.2_A": 0.79}], "segregation_energy_eV": -0.05}}, {"form": "in place of O, 3.2 Å from the plane", "such_places_per_nm2": 4.86, "r²SCAN": {"site_without_the_guest": {"neighbours": "4 Hf at a mean 2.20 Å and 8 O at a mean 2.73 Å", "Voronoi_volume_A3": 12.2}, "guest_to_neighbours_A": {"Hf": [2.1, 2.12, 2.15, 2.17], "O": [2.57, 2.63, 2.65, 2.68, 2.75, 2.89, 3.01, 3.06]}, "guest_Voronoi_volume_A3": 12.0, "largest_move_of_the_host_A": 0.08, "guest_Bader_charge_e": -1.76, "levels": [{"eV": 0.11, "filling": 1.0, "share_on_the_guest": 0.03, "share_within_3.2_A": 0.17}, {"eV": 0.36, "filling": 1.0, "share_on_the_guest": 0.39, "share_within_3.2_A": 0.68}, {"eV": 0.43, "filling": 1.0, "share_on_the_guest": 0.43, "share_within_3.2_A": 0.76}, {"eV": 0.55, "filling": 1.0, "share_on_the_guest": 0.46, "share_within_3.2_A": 0.8}], "segregation_energy_eV": 0.03}}, {"form": "in place of O, 0.3 Å from the plane", "such_places_per_nm2": 4.86, "r²SCAN": {"site_without_the_guest": {"neighbours": "3 Hf at a mean 2.08 Å and 9 O at a mean 2.82 Å", "Voronoi_volume_A3": 12.9}, "guest_off_that_site_A": 0.42, "guest_to_neighbours_A": {"Hf": [2.1, 2.11, 2.18, 2.19], "O": [2.49, 2.68, 2.71, 2.72, 2.78, 2.85, 2.93, 3.07]}, "guest_Voronoi_volume_A3": 12.3, "largest_move_of_the_host_A": 0.69, "guest_Bader_charge_e": -1.75, "levels": [{"eV": 0.11, "filling": 1.0, "share_on_the_guest": 0.09, "share_within_3.2_A": 0.23}, {"eV": 0.22, "filling": 1.0, "share_on_the_guest": 0.21, "share_within_3.2_A": 0.5}, {"eV": 0.33, "filling": 1.0, "share_on_the_guest": 0.39, "share_within_3.2_A": 0.72}, {"eV": 0.6, "filling": 1.0, "share_on_the_guest": 0.46, "share_within_3.2_A": 0.81}], "segregation_energy_eV": 0.11}}, {"form": "in place of O, 0.2 Å from the plane", "such_places_per_nm2": 4.86, "r²SCAN": {"site_without_the_guest": {"neighbours": "4 Hf at a mean 2.25 Å and 8 O at a mean 2.74 Å", "Voronoi_volume_A3": 12.8}, "guest_to_neighbours_A": {"Hf": [2.11, 2.18, 2.19, 2.22], "O": [2.57, 2.62, 2.63, 2.65, 2.78, 2.95, 3.02, 3.03]}, "guest_Voronoi_volume_A3": 12.5, "largest_move_of_the_host_A": 0.11, "guest_Bader_charge_e": -1.76, "levels": [{"eV": 0.12, "filling": 1.0, "share_on_the_guest": 0.01, "share_within_3.2_A": 0.22}, {"eV": 0.39, "filling": 1.0, "share_on_the_guest": 0.42, "share_within_3.2_A": 0.76}, {"eV": 0.48, "filling": 1.0, "share_on_the_guest": 0.42, "share_within_3.2_A": 0.74}, {"eV": 0.84, "filling": 1.0, "share_on_the_guest": 0.52, "share_within_3.2_A": 0.84}], "segregation_energy_eV": 0.11}}, {"form": "in place of O, 1.6 Å from the plane (the tightest site)", "such_places_per_nm2": 4.86, "r²SCAN": {"site_without_the_guest": {"neighbours": "4 Hf at a mean 2.15 Å and 6 O at a mean 2.56 Å", "Voronoi_volume_A3": 11.3}, "guest_to_neighbours_A": {"Hf": [2.07, 2.08, 2.1, 2.14], "O": [2.52, 2.58, 2.63, 2.64, 2.64, 2.68]}, "guest_Voronoi_volume_A3": 11.3, "largest_move_of_the_host_A": 0.08, "guest_Bader_charge_e": -1.75, "levels": [{"eV": 0.15, "filling": 1.0, "share_on_the_guest": 0.02, "share_within_3.2_A": 0.09}, {"eV": 0.36, "filling": 1.0, "share_on_the_guest": 0.37, "share_within_3.2_A": 0.69}, {"eV": 0.51, "filling": 1.0, "share_on_the_guest": 0.39, "share_within_3.2_A": 0.77}, {"eV": 0.57, "filling": 1.0, "share_on_the_guest": 0.43, "share_within_3.2_A": 0.78}], "segregation_energy_eV": 0.13}}, {"form": "in place of O, 1.9 Å from the plane (the roomiest site)", "such_places_per_nm2": 4.86, "r²SCAN": {"site_without_the_guest": {"neighbours": "3 Hf at a mean 2.08 Å and 10 O at a mean 2.89 Å", "Voronoi_volume_A3": 13.8}, "guest_to_neighbours_A": {"Hf": [1.99, 2.0, 2.07], "O": [2.61, 2.75, 2.86, 2.9, 2.92, 2.99, 2.99, 3.0, 3.15, 3.16]}, "guest_Voronoi_volume_A3": 13.8, "largest_move_of_the_host_A": 0.12, "guest_Bader_charge_e": -1.68, "levels": [{"eV": 0.07, "filling": 1.0, "share_on_the_guest": 0.08, "share_within_3.2_A": 0.29}, {"eV": 0.14, "filling": 1.0, "share_on_the_guest": 0.21, "share_within_3.2_A": 0.57}, {"eV": 0.4, "filling": 1.0, "share_on_the_guest": 0.45, "share_within_3.2_A": 0.79}, {"eV": 0.81, "filling": 1.0, "share_on_the_guest": 0.56, "share_within_3.2_A": 0.9}], "segregation_energy_eV": 0.19}}], "lowest_form": {"segregation_energy_eV": {"r²SCAN": -0.2, "HSE06": -0.19, "DD-PBE0": -0.19, "PBEsol": -0.17}, "agreement": "The methods agree on the sign. In r²SCAN, HSE06, DD-PBE0 and PBEsol the boundary binds the guest. They span 0.03 eV, or 15% of the largest."}, "structure": {"about": "The lowest form at the boundary, relaxed in r²SCAN, in Å, from the guest outwards. The boundary is normal to z.", "cell": [[5.182, 7.943, 0.0], [-5.182, 7.943, 0.0], [0.0, 0.0, 33.82]], "atoms": "N 0.00 0.00 0.00; Hf -1.17 -1.73 0.14; Hf 1.38 -0.35 -1.63; Hf -1.52 1.61 0.03; Hf 1.26 -0.30 1.82; O 2.61 -0.15 0.21; O -0.32 -1.59 2.11; O -2.68 -0.16 0.19; O -0.13 -1.99 -1.91; O -0.39 2.58 1.48; O -0.41 2.70 -1.37; O 0.27 0.67 -3.05; O -2.35 1.09 -1.93; O 0.21 -3.22 0.25; O 0.18 0.76 3.24; O 2.43 1.67 1.95; O 2.81 1.11 -1.91; O 2.52 -2.19 -1.39; O -2.65 -2.18 -1.41; O -2.71 1.62 1.97; O 2.45 -2.34 1.56; O 2.23 3.23 -0.15; O -2.76 -2.29 1.62; Hf 3.59 1.69 0.03; Hf -1.17 2.09 -3.25; Hf -3.77 -0.36 -1.68; Hf -1.21 2.22 3.40; Hf 0.99 -3.80 -1.59; Hf 1.32 3.68 1.63; O 2.10 -1.03 -3.61; Hf -3.86 -0.33 1.90; O 2.20 -0.77 3.68; O -2.96 3.18 -0.15; Hf 3.98 -1.76 0.13; Hf -1.61 -2.41 -3.36; Hf -1.61 -2.31 3.51; Hf 0.98 4.16 -1.60; Hf 1.34 -4.29 1.60; O 0.25 4.77 0.25; O -2.97 -0.76 3.70; O -3.08 -1.02 -3.61; O -0.51 -1.34 -4.74; Hf 0.97 0.04 -4.93; O -0.42 -1.30 4.92; O 5.17 -0.02 -0.06; Hf 0.96 0.16 5.09; O -0.05 3.92 -3.58; O -0.04 3.97 3.64; O -0.06 -4.04 -3.57; O 2.47 3.71 -3.08; O -0.05 -4.01 3.64; Hf 3.56 -2.40 -3.37; O -0.40 -5.28 -1.37; Hf 3.56 -2.28 3.50; O -2.71 3.71 -3.08; O -0.14 1.87 -5.26; O 2.52 1.65 -4.77; O -0.35 -5.46 1.47; O 2.52 3.82 3.35; O -2.66 1.65 -4.76; O -2.67 3.82 3.33; O -0.15 1.98 5.43; O 2.50 1.78 4.93; O -2.68 1.78 4.94; O -0.14 5.97 -1.91; Hf 1.42 3.47 -5.05; Hf 1.39 3.60 5.21; Hf -4.21 0.04 -4.95; O -2.29 -3.09 -5.30; O -2.38 -2.89 5.47; Hf -4.22 0.17 5.12; O 2.80 -2.88 5.46; Hf -1.21 -5.74 3.39; O 2.89 -3.09 -5.30; O -0.36 6.45 2.08; Hf -1.18 -5.86 -3.25; Hf 1.41 -4.47 -5.05; O 2.45 -0.40 -6.45; Hf 1.38 -4.34 5.21; O -0.07 -0.18 -6.95; O -2.73 -0.40 -6.45; Hf -1.18 -2.01 -6.63; O 2.44 -0.27 6.61; Hf -1.62 1.42 -6.72; O -0.08 -0.06 7.11; Hf -1.19 -1.89 6.79; O -2.73 -0.27 6.61; Hf -1.63 1.55 6.90; O 0.31 -3.39 -6.41; O 0.24 -3.31 6.59; Hf 3.56 1.42 -6.73; O 2.08 2.80 -6.98; O 0.31 4.56 -6.41; O 0.20 -7.18 3.27; O 0.26 -7.28 -3.05; Hf 3.55 1.55 6.90; O 2.08 2.94 7.14; O -0.14 -6.08 -5.26; O 0.24 4.63 6.59; O -0.15 -5.97 5.45; O -3.10 2.80 -6.98; O -0.51 6.60 -4.74; O -0.43 6.64 4.91; O -3.10 2.94 7.14; O -0.52 2.51 -8.09; Hf 1.41 -0.63 -8.41; O -0.52 2.62 8.27; Hf 1.40 -0.50 8.58; O 5.10 -0.07 7.11; O 2.52 -2.45 -8.14; O -2.66 -2.45 -8.14; O -0.14 -2.24 -8.63; O 2.50 -2.32 8.30; Hf -1.18 5.93 -6.63; O -2.30 0.76 -8.65; O -2.68 -2.32 8.30; O -0.15 -2.11 8.79; O 2.88 0.76 -8.65; O -2.30 0.87 8.83; Hf -1.20 6.05 6.78; Hf 0.97 3.88 -8.31; Hf -3.77 -0.63 -8.42; Hf 0.97 -4.06 -8.31; O 2.88 0.87 8.83; Hf -3.78 -0.50 8.58; Hf 0.96 -3.94 8.48; Hf 0.95 4.00 8.48; O -0.52 -5.44 -8.09; O 0.28 0.43 -9.79; O -0.52 -5.33 8.27; O 0.29 0.58 9.95; Hf -1.19 1.82 -10.00; O -0.14 5.70 -8.63; O -0.07 7.76 -6.95; Hf -1.19 1.95 10.17; O -0.15 5.83 8.79; Hf -1.62 -2.68 -10.11; O 2.13 -1.25 -10.34; O 2.44 3.44 -9.82; Hf -1.63 -2.55 10.26; O -2.74 3.44 -9.82; O 2.07 -1.17 10.51; O -3.05 -1.25 -10.34; O 2.44 3.56 9.98; O -0.09 3.65 -10.31; O -2.75 3.57 9.98; O -4.90 0.43 -9.79; O -3.11 -1.17 10.51; O -0.08 3.78 10.48; O -0.09 -4.30 -10.31; O -0.08 -4.16 10.48; Hf -1.63 5.26 -10.11; O -0.45 -1.68 -11.46; Hf -1.63 5.39 10.26; Hf 0.97 -0.23 -11.68; O -0.53 -1.47 11.63; Hf -1.19 -6.12 -10.00; O 2.52 1.39 -11.49; Hf -1.19 -5.99 10.17; O -2.66 1.39 -11.49; Hf 0.96 -0.10 11.85; O 2.51 1.52 11.67; O -2.67 1.52 11.67; O -0.14 1.60 -11.99; O -0.15 1.73 12.16; Hf 1.41 3.20 -11.78; O 0.29 -7.36 9.95; Hf -4.21 -0.23 -11.69; Hf 1.40 3.34 11.95; Hf -4.23 -0.10 11.85; O -2.41 -3.25 -12.01; O 2.77 -3.25 -12.01; Hf 1.41 -4.74 -11.78; O -2.31 -3.21 12.18; Hf 1.40 -4.60 11.95; O 2.87 -3.21 12.18; O -0.45 6.26 -11.46; O -0.53 6.47 11.63; O 2.40 -0.57 -13.32; O -0.14 -6.34 -11.99; O 2.43 -0.53 13.35; O -0.17 -0.44 -13.58; O -2.79 -0.57 -13.32; Hf -1.22 -2.27 -13.40; O -2.75 -0.53 13.35; Hf -1.60 1.18 -13.51; O -0.15 -6.22 12.16; Hf -1.20 -2.15 13.53; O 0.15 -3.80 -13.23; O 0.28 -3.54 13.32; Hf -1.63 1.29 13.65; O -0.09 -0.33 13.85; O 0.15 4.15 -13.23; Hf 3.58 1.18 -13.51; O 0.28 4.40 13.32; O 2.17 2.62 -13.64; Hf 3.55 1.29 13.65; O -3.01 2.62 -13.64; O 2.12 2.72 13.87; O -3.06 2.72 13.87; Hf -1.22 5.68 -13.40; Hf -1.20 5.79 13.53; O -0.07 1.73 -14.95; O -0.45 2.29 15.00; Hf 1.06 -0.27 -15.27; O -2.45 -3.07 -14.84; O 2.73 -3.07 -14.84; Hf 1.40 -0.77 15.31; O 2.52 -2.58 15.02; O -2.67 -2.58 15.02; Hf 1.06 3.70 -15.01; O -0.07 -2.24 -15.33; O -0.17 7.50 -13.58; Hf 1.06 -4.25 -15.01; O -2.45 0.90 -15.45; O -0.14 -2.37 15.52; Hf 0.97 3.74 15.22; O 2.73 0.90 -15.45; O -2.41 0.72 15.55; Hf -3.78 -0.77 15.31; O -0.09 7.61 13.85; O 2.77 0.72 15.55; Hf -4.13 -0.27 -15.27; Hf 0.97 -4.20 15.22; O -0.45 -5.66 14.99; O -0.07 -6.21 -14.95; O -0.07 5.70 -15.33; O -0.14 5.57 15.52; O 0.15 0.17 16.77; O 2.17 -1.35 -16.64; O -3.01 -1.35 -16.64; Hf -1.22 1.70 -16.89; O -0.17 3.53 -16.71; Hf -1.61 -2.79 -16.78; O -0.17 -4.42 -16.71; O 2.39 3.40 16.85; O -2.79 3.40 16.85; Hf 3.96 1.70 -16.89; O -5.03 0.17 16.77; Hf -1.61 5.15 -16.78"}, "run_times": ["relaxations with the learned potential PET-MAD, which propose the guest's sites, 2 runs (240 atoms): 355 to 379 s each on 16 vCPUs (Intel Xeon).", "r²SCAN relaxation, 29 runs (240 atoms): 183 to 868 s each on 16 vCPUs (AMD EPYC, AMD EPYC 9755, Intel Xeon, Intel Xeon 6975P-C).", "drawing starts for a learned potential, 2 runs (240 atoms): 3 to 10 s each on 4 vCPUs (Intel Xeon).", "relaxations with a learned potential, and not DFT, 2 runs (240 atoms): 3 to 14 s each on one shared H100.", "r²SCAN single point, with a search for lower electronic states, in the DFT code (240 atoms): 31 s on one H200.", "r²SCAN single point, with a search for lower electronic states, in the DFT code, 9 runs (240 atoms): 26 to 41 s each on one H100.", "r²SCAN single point, with a search for lower electronic states, in the DFT code, 5 runs (240 atoms): 631 to 1,024 s each on 16 vCPUs (AMD EPYC, Intel Xeon).", "r²SCAN band edges of the perfect crystal (12 atoms): 5 s on 16 vCPUs (AMD EPYC).", "HSE06 stresses of the perfect crystal, for its lattice, in the DFT code (12 atoms): 42 s on 16 vCPUs (AMD EPYC).", "HSE06 single point, with a search for lower electronic states, in the DFT code, 2 runs (240 atoms): 81 to 83 s each on one H100.", "HSE06 single point, with a search for lower electronic states, in the DFT code (240 atoms): 78 s on one H200.", "HSE06 band edges of the perfect crystal (12 atoms): 14 s on 16 vCPUs (AMD EPYC).", "r²SCAN electronic permittivity of the perfect crystal (12 atoms): 29 s on 16 vCPUs (AMD EPYC).", "DD-PBE0 stresses of the perfect crystal, for its lattice, in the DFT code (12 atoms): 34 s on 16 vCPUs (AMD EPYC).", "DD-PBE0 single point, with a search for lower electronic states, in the DFT code, 2 runs (240 atoms): 98 to 101 s each on one H100.", "DD-PBE0 single point, with a search for lower electronic states, in the DFT code (240 atoms): 88 s on one H200.", "DD-PBE0 band edges of the perfect crystal (12 atoms): 16 s on 16 vCPUs (AMD EPYC).", "PBEsol stresses of the perfect crystal, for its lattice, in the DFT code (12 atoms): 10 s on 16 vCPUs (AMD EPYC).", "PBEsol single point, with a search for lower electronic states, in the DFT code (240 atoms): 624 s on 16 vCPUs (Intel Xeon 6975P-C).", "PBEsol single point, with a search for lower electronic states, in the DFT code (240 atoms): 18 s on one H200.", "PBEsol band edges of the perfect crystal (12 atoms): 4 s on 16 vCPUs (AMD EPYC).", "PBEsol single point, with a search for lower electronic states, in the DFT code (240 atoms): 17 s on one H100."]}